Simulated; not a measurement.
{"formula": "Fr5AuO2Te", "space_group": "P4/mmm", "property": "orbital make-up of the electronic states", "method": {"name": "r²SCAN+rVV10, with Löwdin's projections of the states", "program": "our DFT code", "known_error": "In our tests on 61 crystals, our DFT code and VASP agreed within 0.05 eV on a centre and 1 point on a share nine times in ten, but another choice of orbitals often changes a share by 10 to 60% of itself, and typically moves a centre by 0.1 eV, or by 0.3 for an early metal's d and 0.7 for a metal's p."}, "notes": ["Our DFT code projects the states on free atoms' orbitals, made orthogonal by Löwdin's method, and our own script averages over energy, so counts and shares are approximate.", "A shell's centre is the mean energy of the middle 80% of its filled states, over all its element's atoms, and its marks are the means around their 10% and 90% points. Its count includes its share of the bonds, so a formally empty shell has one too.", "What a shell has below the lowest energy that is counted, as in the 2s bands of N, O and F, is left out, so its count can be short.", "Energies are from the valence-band top, and states are counted down to −12 eV, or −17 for Te 5s. A shell may have gaps between its marks, so its centre is a mean and needn't be a level. Weight in a distant band can pull a mark far out, and the centre too.", "The shares of the highest filled and the lowest empty state are means over any states that are degenerate with them. Those within 0.3 eV can differ, since a flatter band nearby can outweigh that state.", "These states are calculated without spin–orbit coupling, which would split Au 5d and Te 5p.", "The remaining notes are on the crystal's structure and ground state.", "Nearly all the compounds of Fr from which the hull is built are copies of like elements' compounds, so a missing competing phase is likelier than usual.", "Without spin–orbit coupling, a narrow gap in r²SCAN+rVV10 of a compound of Sb, Te, Hg or Tl can be too wide as well as too narrow."], "caution": "Some of these results are doubtful; see the notes after them.", "values": {"filled_shells": {"Au 5d": {"electrons_per_atom": 9.4, "centre_eV": -3.61, "lower_mark_eV": -4.6, "upper_mark_eV": -1.6}, "O 2p": {"electrons_per_atom": 5.3, "centre_eV": -1.87, "lower_mark_eV": -5.1, "upper_mark_eV": -0.2}, "Te 5s": {"electrons_per_atom": 1.9, "centre_eV": -9.88, "lower_mark_eV": -10.1, "upper_mark_eV": -8.4}, "Te 5p": {"electrons_per_atom": 5.3, "centre_eV": -1.25, "lower_mark_eV": -1.5, "upper_mark_eV": -1.1}}, "shares_within_0.3_eV_of_the_valence_band_top_percent": {"O 2p": 74, "Au 5d": 20, "the rest": 6}, "shares_within_0.3_eV_of_the_conduction_band_bottom_percent": {"Te 5s": 3, "Te 5p": 3, "O 2p": 3, "Au 5d": 2, "the rest": 89}, "shares_of_the_highest_filled_state_percent": {"O 2p": 76, "Au 5d": 19, "the rest": 5}, "shares_of_the_lowest_empty_state_percent": {"Au 5d": 5, "Te 5s": 5, "O 2p": 2, "the rest": 88}}, "structure": {"cell": {"a": 6.053, "c": 9.849}, "sites": [["Fr", "1a", 0, 0, 0], ["Fr", "4i", 0, 0.5, 0.2722], ["Au", "1b", 0, 0, 0.5], ["O", "2g", 0, 0, 0.2966], ["Te", "1c", 0.5, 0.5, 0]], "relaxed_in": "r²SCAN+rVV10", "starting_structure": "a guess, made by putting other elements into another crystal's structure, with its cell estimated from like compounds, by learned potentials and a fit to DFT's volumes"}, "ground_state": {"method": "r²SCAN+rVV10", "program": "our DFT code", "energy_above_hull_meV_per_atom": 0, "magnetic_order": "none"}, "notes_on_the_results": {"notes": ["The rest of the states lies in shells that aren't named, such as most elements' outer s, or in no orbital, as between the atoms. At the conduction-band bottom it is so large that the named shells are a poor description. Most metals' empty p shells aren't projected on, so their neighbours' counts and shares take in part of that weight."]}, "run_times": {"this_property": ["Our DFT code, r²SCAN+rVV10 single point with density of states (9 atoms, 75 k-points, 486-point k-mesh for the density of states): 18 s on 16 vCPUs (AMD EPYC)."]}}